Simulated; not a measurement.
{"formula": "Fr4TcO5", "space_group": "I4", "property": "Bader charges", "method": {"name": "r²SCAN, with Bader's analysis of the density", "program": "our DFT code", "known_error": "In our tests on over 100 crystals, our DFT code's and VASP's mean charges of an element differed by 0.01 e in the median, and by about 0.3 e at most, in perchlorates, where our DFT code's match a calculation with all the electrons."}, "notes": ["Sites are numbered by element in the order of the structure's list, and are given only where an element's atoms differ by 0.05 e or more.", "A Bader charge is not an oxidation state: in a salt it's usually smaller, and in an alloy it also counts how the atoms share the space.", "Our own script averages the atoms' charges, and gives any maximum of the density on a bond between two like atoms of a non-metal or metalloid to those atoms.", "The values leave out spin–orbit coupling.", "The remaining notes are on the crystal's structure and ground state.", "Nearly all the compounds of Fr from which the hull is built are copies of like elements' compounds, so a missing competing phase is likelier than usual.", "r²SCAN can choose the wrong magnetic order, or give one to a crystal that really has none."], "caution": "The crystal's structure or ground state is in some doubt; see the notes after the results.", "values": {"mean_charges_e": {"Fr": 0.84, "Tc": 2.39, "O": -1.15}, "charges_of_unlike_sites_e": {"O1": -1.05, "O2": -1.18}, "mean_basin_volumes_Å3": {"Fr": 38.5, "Tc": 11.1, "O": 16.8}}, "structure": {"cell": {"a": 8.988, "c": 6.173}, "sites": [["Fr", "8c", 0.1105, 0.3013, 0], ["Tc", "2a", 0, 0, 0.4503], ["O", "2a", 0, 0, 0.1665], ["O", "8c", 0.0662, 0.1922, 0.5325]], "relaxed_in": "r²SCAN", "starting_structure": "a guess, made by putting other elements into another crystal's structure, with its cell estimated from like compounds, by learned potentials and a fit to DFT's volumes"}, "ground_state": {"method": "r²SCAN", "program": "our DFT code", "energy_above_hull_meV_per_atom": 0, "magnetic_order": "ferromagnetic", "kind_of_order_is_decided_in_this_method": false}, "notes_on_the_results": {"notes": ["The remaining notes are on the crystal's structure and ground state.", "The magnetic order is undecided, since the lowest states are too close to rank with confidence.", "The gap depends on the order: in r²SCAN and on the same k-points, another state, with opposed spins and no net moment, has a gap that is 0.08 eV wider.", "Without a U, the gap in r²SCAN of a compound with moments on an open d shell can be several times too narrow."]}, "run_times": {"this_property": ["Our DFT code, r²SCAN single point with Bader charges (10 atoms, 6×6×6 k-mesh, spin-polarised): 25 s on 16 vCPUs (AMD EPYC)."]}}